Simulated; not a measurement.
{"formula": "Mn4Pd15Au", "space_group": "P4/mmm", "property": "magnetic ground state among collinear orders", "method": {"name": "r²SCAN", "program": "dft", "known_error": "On metals of V to Ni other than oxides and halides in our tests, it told rightly whether a magnet has a net moment or is an antiferromagnet in 82 of 96, made strong magnets' net moments 14% too large on average, and gave moments to 13 of 22 that have no magnetic order. Its competing phases and elements may have used any of our builds. Put on one zero, their energies agreed within 0.13 meV per atom in nine of ten, but about one magnetic run in fifty ended in another state."}, "notes": ["The moments are spins alone, and a site's is that within a sphere whose radius is about 0.4 of its atom's shortest bond.", "A label such as Mn1 counts that element's sites, in the structure's order.", "The values with spin–orbit coupling rest on a further run, with no atom moved and the spins started along c. All the others leave it out.", "Plain r²SCAN's moments in the antiferromagnetic metals that we tested were about right where the measured ones are large, but 1 to 2 μB too high where those are about 2 μB or less. Plain r²SCAN also gives moments, small or large, to many metals that have no magnetic order."], "caution": "Some of these results are doubtful; see the notes after them.", "structure": {"cell": {"a": 3.914, "c": 19.584}, "sites": [["Mn", "2g", 0, 0, 0.2021], ["Mn", "2g", 0, 0, 0.4009], ["Pd", "1c", 0.5, 0.5, 0], ["Pd", "2e", 0, 0.5, 0.5], ["Pd", "2h", 0.5, 0.5, 0.2028], ["Pd", "2h", 0.5, 0.5, 0.4007], ["Pd", "4i", 0, 0.5, 0.104], ["Pd", "4i", 0, 0.5, 0.3016], ["Au", "1a", 0, 0, 0]], "relaxed_in": "r²SCAN", "starting_structure": "a guess, made by putting other elements into another crystal's structure, and relaxing or resizing it with learned potentials"}, "values": {"magnetic_order": "antiferromagnetic", "kind_of_order_is_decided_in_this_method": false, "net_moment_μB_per_formula_unit": 0.0, "site_moments_μB": {"Mn1": [4.18, -4.18], "Mn2": [4.19, -4.19], "Pd2": [0.26, -0.26], "Pd3": [0.27, -0.27], "Pd4": [0.26, -0.26], "Pd5": [0.18, -0.18], "Pd6": [0.27, -0.27]}, "with_spin_orbit": {"sizes_of_spin_moments_μB": {"Mn": 4.18, "Pd": {"from": 0.0, "to": 0.26}}}, "without_it_on_the_same_k_points": {"sizes_of_spin_moments_μB": {"Mn": 4.19, "Pd": {"from": 0.0, "to": 0.27}}}, "list_of_orders": [{"order": "parallel spins", "energy_meV_per_magnetic_atom": 0}, {"order": "spins opposed in none of the Mn2–Mn2 pairs at 3.88 Å, half of the Mn1–Mn2 pairs at 3.89 Å, none of the Mn1–Mn1 pairs at 3.91 Å and all at 7.92 Å", "energy_meV_per_magnetic_atom": 0.3}, {"order": "the ground state's order (spins opposed in none of the Mn2–Mn2 pairs at 3.88 Å, none of the Mn1–Mn2 pairs at 3.89 Å, none of the Mn1–Mn1 pairs at 3.91 Å and all at 7.92 Å)", "energy_meV_per_magnetic_atom": 1.6}, {"order": "spins opposed in all of the Mn2–Mn2 pairs at 3.88 Å, none of the Mn1–Mn2 pairs at 3.89 Å, none of the Mn1–Mn1 pairs at 3.91 Å and none at 7.92 Å", "energy_meV_per_magnetic_atom": 2.5}]}, "ground_state": {"method": "r²SCAN", "program": "dft", "energy_above_hull_meV_per_atom": 6}, "notes_on_the_results": {"notes": ["By their coarse meshes of k-points, the list's energies can be several meV off.", "The magnetic order is undecided, since the lowest states are too close to rank with confidence. One of them has a net moment of 9.9 μB per formula unit, and the values are for another. Spins are parallel out to 7.83 Å, and opposed in all of the Mn1–Mn1 pairs at 7.92 Å and in none of the Mn1–Mn2 pairs at 8.70 Å.", "This is the lowest state found from 27 collinear starts. The list's distances and energies, per Mn, are from rougher runs with fewer k-points, on the structure relaxed from parallel spins. With the full k-points, and relaxed only where that promised a gain, this state lies 3.9 meV per Mn below parallel spins. Relaxing this order promised next to no gain, so its structure is the one to which the parallel start relaxed. The list leaves out further states, from +2.5 up."]}}